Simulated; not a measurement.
{"subject": "Segregation of Nb to the Σ5 (001) twist boundary of Rh (fcc)", "series": ["Guests at the Σ5 (001) twist boundary of Rh (fcc), in which the guest changes", "Nb at the grain boundaries of Rh (fcc), in which the boundary changes", "Nb at the Σ5 (001) twist boundary of fcc metals, in which the host changes"], "method": "Plane-wave PAW r²SCAN, at a cutoff of 450 eV, with no spin–orbit coupling, zero-point energy or entropy. The periodic cell has 150 sites and one guest for every 0.72 nm² of the boundary, 8.5 Å from its images. Its size is fixed, and its second boundary, whose atoms are held, is 13.6 Å away. The learned potential PET-MAD proposed forms at the boundary from 35 starts. r²SCAN relaxed 13 of those forms, mostly the likeliest to be lowest. The perfect crystal, in a cell of 108 sites, was searched likewise. The starts had the guest both on sites and in holes, and an atom that it replaces goes to the perfect crystal. The boundary has more symmetry than the whole cell, so some of the forms that were relaxed may be near copies. Only the lowest of any that match is listed. A guest beside a vacancy wasn't tried, and a large one may lie lower there. Relaxations ran to 0.015 eV/Å, looser than the program's default, on 5 k-points with a Gaussian smearing of 0.25 eV. Each energy is a single point on 27 k-points, at a smearing of 0.15 eV, with a search for lower electronic states, extrapolated to no smearing. In those the program solves a few k-points and interpolates to the rest, which isn't its default, and the search's trials take a coarser mesh. The other cells' meshes are about as dense. The other methods are such single points on r²SCAN's lowest structures, scaled to their own volume of Rh: PBEsol (360 eV, lengths × 0.9943) and RPBE (360 eV, lengths × 1.0142). Neighbours are an element's atoms up to 1.25 times as far as its nearest. A segregation energy is a form's energy less that of the guest's lowest form in the perfect crystal, so a negative one means that the boundary binds it. Whether the guest would dissolve or precipitate isn't tested.", "known_errors": "In our tests on 14 cases in metals, twice the area moved the lowest segregation energy by 0.04 eV on average (6% of the mean size, and at most 0.20 eV), and the change in the work of separation by 0.05 eV on average (5% of the mean size, and at most 0.39 eV). Harder searches on other potentials found a form over 0.05 eV lower, in the bulk or at the boundary, in none of 40 random cases, and on the faces in 1 of 40.", "lab_check": "This sort missed its lab check, of segregation energies in metals. Differences between guests' enthalpies in one metal were off by 0.43 eV, or 139% of their measured size. The median of three of our higher-energy boundaries stood for a polycrystal. Ours is the lowest site's energy at 0 K, while a measurement is made hot, and averages over many sites.", "clean_boundary": {"method": "r²SCAN", "crystal": "fcc", "sigma": 5, "disorientation_deg": 36.87, "energy_J_m2": 1.203, "excess_volume_A": 0.25, "work_of_separation_J_m2": 4.09, "roomiest_hole_radius_A": 2.0, "roomiest_hole_radius_in_the_bulk_A": 1.9, "repeat_in_coincidence_cells": 1, "found_by": "A search of 1,241 trials on interatomic potentials, ranked by the learned PET-MAD, varied the grains' slide, the boundary's number of atoms and its repeat, at the crystal's composition. r²SCAN relaxed the lowest candidates, and this is the lowest of those that ended soundly, or the simplest that ties with it. Another form lies within 3% of its energy."}, "in_the_perfect_crystal": [{"form": "in place of Rh", "r²SCAN": {"site_without_the_guest": {"neighbours": "12 Rh at a mean 2.69 Å", "Voronoi_volume_A3": 13.7}, "guest_to_neighbours_A": {"Rh": [2.69, 2.69, 2.69, 2.69, 2.69, 2.69, 2.69, 2.69, 2.69, 2.69, 2.69, 2.69]}, "guest_Voronoi_volume_A3": 13.8, "largest_move_of_the_host_A": 0.03, "guest_Bader_charge_e": 1.52}}], "at_the_boundary": [{"form": "in place of Rh, 3.0 Å from the plane", "r²SCAN": {"site_without_the_guest": {"neighbours": "12 Rh at a mean 2.69 Å", "Voronoi_volume_A3": 13.7}, "guest_to_neighbours_A": {"Rh": [2.63, 2.63, 2.64, 2.65, 2.67, 2.69, 2.72, 2.73, 2.74, 2.75, 2.76, 2.77]}, "guest_Voronoi_volume_A3": 13.9, "largest_move_of_the_host_A": 0.08, "guest_Bader_charge_e": 1.52, "segregation_energy_eV": -0.19}}, {"form": "in place of Rh, 0.9 Å from the plane (the roomiest site)", "r²SCAN": {"site_without_the_guest": {"neighbours": "12 Rh at a mean 2.77 Å", "Voronoi_volume_A3": 15.3}, "guest_to_neighbours_A": {"Rh": [2.72, 2.72, 2.72, 2.72, 2.77, 2.77, 2.77, 2.77, 2.81, 2.81, 2.82, 2.82]}, "guest_Voronoi_volume_A3": 15.4, "largest_move_of_the_host_A": 0.04, "guest_Bader_charge_e": 1.5, "segregation_energy_eV": -0.01}}, {"form": "in place of Rh, 3.0 Å from the plane (the tightest site)", "r²SCAN": {"site_without_the_guest": {"neighbours": "12 Rh at a mean 2.67 Å", "Voronoi_volume_A3": 13.5}, "guest_to_neighbours_A": {"Rh": [2.64, 2.65, 2.65, 2.65, 2.69, 2.69, 2.69, 2.7, 2.71, 2.71, 2.71, 2.71]}, "guest_Voronoi_volume_A3": 13.7, "largest_move_of_the_host_A": 0.06, "guest_Bader_charge_e": 1.51, "segregation_energy_eV": 0.08}}], "lowest_form": {"segregation_energy_eV": {"r²SCAN": -0.19, "PBEsol": -0.2, "RPBE": -0.17}, "agreement": "The methods agree on the sign. In r²SCAN, PBEsol and RPBE the boundary binds the guest. They span 0.03 eV, or 15% of the largest."}, "cohesion": {"method": "The cell is parted at the weakest cut that was found for the clean boundary (others may be as weak) by 13 Å of vacuum, with a dipole correction, and relaxed. The change in the work of separation is the guest's energy on the faces less that in its lowest form at the boundary (Rice and Wang's measure), so a positive one strengthens it and a negative one embrittles it. This is ideal brittle parting, with no plasticity, and it matters only as far as the guest gathers there. r²SCAN relaxed 2 of the potential's forms on the faces.", "lab_check": "This sort passed its lab check, of the sign of a guest's effect on cohesion in metals. Most of those measurements are loose, and the size of the change is unchecked.", "with_the_guest_in_its_lowest_form_on_or_just_under_either_face": {"form": "in place of Rh, 1.7 Å beneath the outermost plane of a face", "r²SCAN": {"site_without_the_guest": {"neighbours": "12 Rh at a mean 2.67 Å", "Voronoi_volume_A3": 13.4}, "guest_to_neighbours_A": {"Rh": [2.59, 2.59, 2.59, 2.59, 2.69, 2.69, 2.69, 2.69, 2.77, 2.77, 2.77, 2.77]}, "guest_Voronoi_volume_A3": 13.6, "largest_move_of_the_host_A": 0.07, "guest_Bader_charge_e": 1.56, "change_in_work_function_eV": -0.08, "segregation_energy_eV": -0.42}, "change_in_work_of_separation_eV_per_guest": {"r²SCAN": -0.23, "PBEsol": -0.19, "RPBE": -0.21}, "at_this_coverage": {"r²SCAN": {"J_m2": -0.05, "percent_of_the_clean_work": -1.2}}, "agreement": "The methods agree on the sign. In r²SCAN, PBEsol and RPBE it lowers the work of separation of the boundary. They span 0.04 eV, or 17% of the largest."}, "with_the_guest_left_where_that_cut_finds_it": "the same form"}, "structure": {"about": "The lowest form at the boundary, relaxed in r²SCAN, in Å, from the guest outwards. The boundary is normal to z.", "cell": [[6.009, 6.009, 0.0], [-6.009, 6.009, 0.0], [-1.795, 2.99, 29.013]], "atoms": "Nb 0.00 0.00 0.00; Rh -0.63 -1.85 1.76; Rh -1.86 0.56 1.78; Rh 1.85 -0.66 1.76; Rh -1.19 2.37 -0.07; Rh 2.40 1.18 -0.08; Rh -2.39 -1.23 -0.12; Rh 1.21 -2.43 -0.08; Rh -1.78 0.58 -1.99; Rh 0.61 1.77 -1.99; Rh 0.62 1.80 1.98; Rh -0.57 -1.82 -1.99; Rh 1.81 -0.62 -2.00; Rh 1.19 3.54 -0.08; Rh -3.59 1.16 -0.08; Rh 3.60 -1.20 -0.12; Rh -1.15 -3.62 -0.08; Rh 0.01 -0.02 -3.89; Rh 1.24 0.00 4.05; Rh -1.12 1.20 4.05; Rh -2.97 3.00 1.74; Rh -4.20 -0.67 1.74; Rh 4.21 0.57 1.75; Rh 3.03 2.99 1.73; Rh -0.62 4.21 1.75; Rh -2.35 -1.23 3.80; Rh -0.59 4.18 -1.99; Rh -4.20 -0.63 -1.99; Rh -2.99 -3.04 -2.00; Rh 4.22 0.59 -2.00; Rh -1.18 2.38 -3.89; Rh 0.62 -4.23 -1.99; Rh -2.37 -1.22 -3.89; Rh 0.64 -4.24 1.99; Rh 0.10 -2.43 4.05; Rh 3.02 -3.04 -2.00; Rh 2.41 1.17 -3.89; Rh 1.22 -2.42 -3.89; Rh 2.45 2.36 4.04; Rh 0.07 3.57 4.04; Rh 3.68 -1.23 3.83; Rh -3.61 1.18 -3.91; Rh 1.24 3.60 -3.91; Rh -1.19 -3.65 -3.91; Rh 3.65 -1.24 -3.91; Rh -3.56 2.35 4.04; Rh -0.56 -0.63 5.86; Rh -5.99 -0.01 -0.08; Rh 0.63 1.79 -5.79; Rh -1.79 0.58 -5.79; Rh -0.58 -1.83 -5.79; Rh 1.83 -0.63 -5.79; Rh 0.66 1.78 5.90; Rh -4.78 -0.01 4.04; Rh 1.88 -1.82 5.86; Rh 4.88 1.20 4.04; Rh -2.95 0.56 5.86; Rh 3.06 0.57 5.86; Rh -1.75 2.99 5.86; Rh -1.75 -3.01 5.86; Rh -0.58 4.18 -5.80; Rh -4.18 -0.63 -5.80; Rh 0.01 -6.03 -3.89; Rh -2.98 -3.03 -5.80; Rh 4.22 0.58 -5.80; Rh 0.63 -4.22 -5.80; Rh 3.03 -3.03 -5.80; Rh 0.66 -4.23 5.90; Rh 1.87 4.19 5.86; Rh 0.03 -0.02 -7.67; Rh 1.26 -0.03 7.77; Rh -1.16 1.18 7.77; Rh -0.56 5.38 5.86; Rh 0.05 -2.42 7.77; Rh -1.19 2.38 -7.71; Rh -2.38 -1.24 -7.71; Rh 2.43 1.19 -7.71; Rh 1.24 -2.43 -7.71; Rh -2.35 -1.23 7.77; Rh 2.47 2.38 7.77; Rh 0.05 3.59 7.78; Rh 1.24 3.58 -7.71; Rh -1.19 -3.62 -7.71; Rh 3.63 -1.23 -7.71; Rh -3.55 2.38 7.77; Rh -4.75 -0.03 7.77; Rh 4.85 1.18 7.77; Rh 2.43 -4.82 -7.71; Rh -2.35 4.78 7.78; Rh -1.76 0.56 -9.52; Rh -0.55 -0.62 9.67; Rh 0.61 1.76 -9.52; Rh -0.55 -1.81 -9.52; Rh 1.82 -0.60 -9.52; Rh 0.03 -6.03 -7.67; Rh 0.65 1.78 9.67; Rh 1.85 -1.83 9.67; Rh -2.96 0.58 9.67; Rh 3.05 0.58 9.67; Rh -1.75 2.98 9.67; Rh -1.75 -3.03 9.67; Rh -4.19 -0.60 -9.52; Rh 4.25 0.56 -9.52; Rh 0.61 -4.24 -9.52; Rh -2.98 -3.03 -9.77; Rh 3.03 -3.03 -9.77; Rh 1.85 4.18 9.67; Rh -0.55 5.39 9.67; Rh 5.46 -1.81 -9.52; Rh -5.36 1.78 9.67; Rh 0.03 -0.02 -11.57; Rh 1.25 -0.03 11.57; Rh -1.15 1.18 11.57; Rh 0.04 -2.42 11.57; Rh -2.36 -1.23 11.57; Rh 2.45 2.37 11.57; Rh 0.04 3.59 11.57; Rh -2.40 1.20 -11.82; Rh 1.24 2.41 -11.82; Rh -1.19 -2.44 -11.82; Rh 2.45 -1.23 -11.82; Rh -3.56 2.37 11.57; Rh -3.56 -1.23 -11.82; Rh 3.61 1.20 -11.82; Rh 1.24 -3.60 -11.82; Rh -4.76 -0.03 11.57; Rh 4.86 1.18 11.57; Rh -2.36 4.78 11.57; Rh 4.82 -2.44 -11.82; Rh 0.03 -6.03 -11.57; Rh -0.57 -0.63 13.47; Rh 0.64 1.78 13.47; Rh 1.85 -1.84 13.47; Rh -0.57 1.78 -13.63; Rh -1.76 -0.61 -13.63; Rh 0.63 -1.80 -13.63; Rh 1.82 0.58 -13.63; Rh -2.95 0.58 13.47; Rh 3.06 0.58 13.47; Rh -1.76 2.98 13.47; Rh -1.76 -3.03 13.46; Rh 1.85 4.17 13.47; Rh 0.63 4.21 -13.63; Rh -0.57 -4.23 -13.63; Rh 4.25 -0.61 -13.63; Rh -2.97 -3.02 -13.67; Rh 3.03 -3.02 -13.67; Rh -0.57 5.38 13.47; Rh -5.37 1.78 13.47; Rh 1.82 -5.43 -13.63"}, "run_times": ["relaxations with the learned potential PET-MAD, which propose the guest's sites, 3 runs (108 to 150 atoms): 122 to 164 s each on 16 vCPUs (AMD EPYC, Intel Xeon).", "r²SCAN relaxation, 19 runs (108 to 150 atoms): 100 to 494 s each on 8 vCPUs (AMD EPYC, AMD EPYC 9755, Intel Xeon).", "r²SCAN single point, with a search for lower electronic states, in the DFT code, 2 runs (108 to 150 atoms): 33 to 117 s each on one H200.", "r²SCAN single point, with a search for lower electronic states, in the DFT code, 10 runs (108 to 150 atoms): 398 to 4,207 s each on 16 vCPUs (AMD EPYC, Intel Xeon).", "PBEsol stresses of the perfect crystal, for its lattice, in the DFT code (1 atoms): 6 s on 16 vCPUs (AMD EPYC).", "PBEsol single point, with a search for lower electronic states, in the DFT code, 2 runs (108 atoms): 144 to 368 s each on 8 vCPUs (AMD EPYC, Intel Xeon).", "RPBE stresses of the perfect crystal, for its lattice, in the DFT code (1 atoms): 5 s on 16 vCPUs (AMD EPYC).", "RPBE single point, with a search for lower electronic states, in the DFT code, 2 runs (108 atoms): 247 to 354 s each on 8 vCPUs (AMD EPYC).", "PBEsol single point, with a search for lower electronic states, in the DFT code, 2 runs (150 atoms): 919 to 1,014 s each on 16 vCPUs (AMD EPYC 9755, Intel Xeon).", "PBEsol single point, with a search for lower electronic states, in the DFT code, 2 runs (150 atoms): 31 to 41 s each on one H200.", "RPBE single point, with a search for lower electronic states, in the DFT code, 2 runs (150 atoms): 597 to 889 s each on 16 vCPUs (AMD EPYC, Intel Xeon).", "RPBE single point, with a search for lower electronic states, in the DFT code, 2 runs (150 atoms): 27 to 40 s each on one H200.", "r²SCAN relaxation (150 atoms): 25 s on one H200.", "r²SCAN relaxation, 3 runs (150 atoms): 283 to 326 s each on 16 vCPUs (AMD EPYC, Intel Xeon).", "r²SCAN single point, with a search for lower electronic states, in the DFT code, in which at least one calculation stopped for want of memory: 173 s on 16 vCPUs (Intel Xeon).", "r²SCAN single point, with a search for lower electronic states, in the DFT code (150 atoms): 109 s on one H100."]}